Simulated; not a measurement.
{"material": "amorphous Si₆₇Y₁₂Al₁₁La₁₀ oxynitride with 11% N", "family": "silicate, aluminate and oxynitride glasses", "design": {"Al": 11, "Mg": 0, "Sr": 0, "La": 10, "Y": 12, "Sc": 0, "Ta": 0, "Ti": 0, "nitrogen": 11}, "nominal_atomic_percent": {"Si": 24.46, "Y": 4.38, "Al": 4.02, "La": 3.65, "O": 56.51, "N": 6.98}, "method": "One small cell of this glass, which a learned potential quenched from the melt. r²SCAN in the DFT code relaxed the atoms without spin, in a cell whose volume the potential had set, and HSE06 was run on the result. A gap lies between a cell's highest filled and lowest empty levels at Γ, so tail and defect states count. The formation energy is from the elements' crystals and O₂ and N₂ molecules, with no correction. The quench is many orders of magnitude faster than any real melt's, and the glass has no hydrogen or pores, so a deposited film may be denser or lighter. This composition may crystallise, unmix or lose nitrogen when it is really melted.", "check_against_measurements": "None of these values has been checked against measurements.", "atoms_in_the_cell": {"Al": 3, "La": 3, "N": 6, "O": 46, "Si": 20, "Y": 4}, "shows_crystalline_order": false, "formation_energy_ev_per_atom": -2.888, "r2scan_gap_ev": 3.413, "hse06_gap_ev": 4.791, "relaxation": {"converged": true, "steps": 9, "energy_change_ev": -0.166, "largest_force_left_ev_per_angstrom": 0.03}, "structure_from_the_learned_potential": {"cubic_cell_side_angstrom": 10.459, "positions_angstrom": {"Al": [[1.317, 8.999, 5.009], [4.028, 10.333, 4.215], [2.044, 2.429, 8.254]], "La": [[10.08, 5.783, 0.8], [9.098, 2.169, 1.696], [1.409, 3.681, 4.319]], "N": [[6.719, 7.46, 2.798], [2.725, 5.029, 5.739], [1.95, 0.622, 8.623], [2.82, 2.565, 9.949], [4.136, 6.932, 1.517], [4.725, 6.296, 4.213]], "O": [[5.193, 3.983, 5.648], [6.961, 5.17, 7.829], [7.249, 5.063, 4.322], [4.749, 0.886, 9.368], [6.061, 3.266, 9.397], [10.043, 8.947, 4.205], [7.317, 1.173, 9.952], [4.379, 4.677, 8.019], [8.141, 9.566, 2.154], [9.288, 4.589, 6.691], [0.713, 9.711, 6.491], [8.876, 10.308, 8.171], [2.979, 9.01, 7.455], [3.034, 2.954, 2.126], [8.686, 2.466, 8.088], [5.345, 3.851, 3.03], [1.445, 7.271, 1.311], [8.248, 4.366, 1.747], [5.733, 5.761, 10.07], [8.507, 7.121, 6.873], [9.187, 0.858, 3.676], [4.297, 7.059, 6.623], [4.49, 1.366, 3.522], [6.792, 0.909, 7.232], [2.244, 10.17, 4.099], [0.656, 3.472, 8.29], [2.082, 5.386, 2.957], [0.672, 8.571, 8.831], [5.778, 8.924, 7.683], [4.355, 8.906, 3.216], [10.393, 2.265, 6.05], [0.237, 10.201, 1.85], [8.663, 7.656, 0.569], [2.402, 5.023, 0.44], [7.475, 9.468, 5.605], [9.542, 3.574, 3.729], [9.346, 6.203, 3.31], [6.203, 8.324, 0.357], [9.237, 5.938, 9.029], [4.896, 10.263, 5.672], [3.064, 2.689, 6.85], [2.226, 7.552, 4.905], [3.093, 10.428, 0.659], [4.164, 7.652, 9.286], [5.537, 2.06, 1.215], [0.601, 3.272, 1.176]], "Si": [[7.902, 1.101, 8.418], [5.043, 7.434, 2.959], [9.555, 9.913, 2.922], [3.138, 0.895, 9.83], [5.059, 7.163, 0.072], [8.483, 5.659, 7.612], [3.831, 4.087, 6.593], [1.549, 9.604, 7.96], [9.91, 3.202, 7.282], [2.599, 6.139, 1.645], [3.397, 6.517, 5.348], [4.305, 8.179, 7.761], [4.599, 2.529, 2.468], [2.189, 3.406, 0.751], [7.424, 8.214, 1.481], [5.595, 4.811, 4.313], [5.794, 1.855, 10.096], [8.552, 4.786, 3.311], [6.207, 9.995, 6.507], [5.763, 4.727, 8.818]], "Y": [[9.321, 0.355, 5.852], [9.091, 8.226, 8.872], [8.083, 7.459, 4.66], [2.22, 9.196, 1.997]]}}, "structure_relaxed_by_dft": {"cubic_cell_side_angstrom": 10.459, "positions_angstrom": {"Al": [[1.33, 8.999, 5.008], [4.013, 10.34, 4.224], [2.024, 2.455, 8.204]], "La": [[10.132, 5.755, 0.745], [9.159, 2.208, 1.709], [1.485, 3.698, 4.386]], "N": [[6.714, 7.432, 2.779], [2.736, 5.082, 5.8], [1.917, 0.646, 8.59], [2.851, 2.615, 9.877], [4.138, 6.948, 1.516], [4.747, 6.299, 4.221]], "O": [[5.179, 3.966, 5.618], [6.965, 5.133, 7.856], [7.25, 5.033, 4.292], [4.716, 0.865, 9.334], [6.066, 3.247, 9.452], [10.053, 8.954, 4.205], [7.263, 1.084, 9.931], [4.382, 4.622, 8.03], [8.147, 9.512, 2.201], [9.259, 4.554, 6.714], [0.687, 9.661, 6.504], [8.889, 10.319, 8.155], [2.963, 9.004, 7.451], [3.032, 2.942, 2.062], [8.684, 2.487, 8.243], [5.316, 3.854, 2.989], [1.444, 7.247, 1.394], [8.305, 4.388, 1.741], [5.719, 5.768, 10.065], [8.47, 7.092, 6.865], [9.207, 0.852, 3.653], [4.346, 7.088, 6.632], [4.435, 1.399, 3.545], [6.83, 0.948, 7.181], [2.226, 10.186, 4.093], [0.645, 3.503, 8.29], [2.183, 5.349, 2.998], [0.695, 8.592, 8.887], [5.765, 8.986, 7.702], [4.347, 8.906, 3.227], [10.317, 2.203, 6.139], [0.226, 10.183, 1.814], [8.696, 7.654, 0.572], [2.364, 5.048, 0.445], [7.446, 9.456, 5.608], [9.584, 3.581, 3.724], [9.348, 6.215, 3.354], [6.231, 8.311, 0.341], [9.244, 5.95, 9.016], [4.874, 10.284, 5.688], [3.011, 2.706, 6.761], [2.293, 7.598, 4.895], [3.055, 0.049, 0.653], [4.155, 7.69, 9.299], [5.506, 1.985, 1.219], [0.609, 3.287, 1.095]], "Si": [[7.893, 1.094, 8.419], [5.042, 7.438, 2.963], [9.568, 9.906, 2.907], [3.106, 0.928, 9.792], [5.059, 7.177, 0.069], [8.477, 5.649, 7.619], [3.838, 4.088, 6.589], [1.544, 9.606, 7.964], [9.87, 3.18, 7.34], [2.613, 6.127, 1.668], [3.427, 6.546, 5.37], [4.313, 8.21, 7.773], [4.574, 2.515, 2.446], [2.209, 3.416, 0.699], [7.44, 8.183, 1.473], [5.592, 4.792, 4.284], [5.766, 1.809, 10.097], [8.588, 4.79, 3.312], [6.193, 10.023, 6.504], [5.762, 4.704, 8.844]], "Y": [[9.309, 0.311, 5.827], [9.106, 8.239, 8.872], [8.041, 7.454, 4.657], [2.233, 9.217, 1.964]]}}, "run_times": ["a learned potential's quench at 7 K/ps in LAMMPS, 4 melts to a run, 4 runs (400 atoms): 3,786 to 3,868 s each on 4 vCPUs (AMD EPYC).", "a learned potential's quench of 6 small cells in LAMMPS (82 atoms): 195 s on 4 vCPUs (AMD EPYC).", "r²SCAN relaxation, 6 runs (77 to 82 atoms): 39 to 63 s each on 16 vCPUs (Intel Xeon).", "r²SCAN single point, 6 runs (77 to 82 atoms): 9 to 17 s each on 16 vCPUs (Intel Xeon).", "HSE06 single point, 6 runs (77 to 82 atoms): 22 to 28 s each on 16 vCPUs (Intel Xeon)."]}